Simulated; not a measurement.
{"formula": "CsLu2F8", "space_group": "Cmmm", "property": "magnetic ground state among collinear orders", "method": {"name": "r²SCAN", "program": "dft", "known_error": "On insulators without a U in our tests, it told rightly whether a magnet has a net moment or is an antiferromagnet in 124 of 135, missed measured ordered moments by 0.4 μB on average, and gave an order to 9 of 22 that really have none. Its competing phases and elements may have used any of our builds. Put on one zero, their energies agreed within 0.13 meV per atom in nine of ten, but about one magnetic run in fifty ended in another state."}, "notes": ["The moments are spins alone, and a site's is that within a sphere whose radius is about 0.4 of its atom's shortest bond.", "A label such as F2 counts that element's sites, in the structure's order.", "r²SCAN puts Lu's filled 4f levels above fluorine's 2p band, so a fluoride's gap can be too narrow in r²SCAN. In our tests two Lu fluorides' gaps lay 1.2 to 1.3 eV under those with Y in place of Lu, against 0.2 to 0.3 in HSE06.", "Where the moments lie on non-metals, the gap in r²SCAN can be far narrower than a hybrid functional's."], "caution": "Some of these results are doubtful; see the notes after them.", "structure": {"cell": {"a": 6.828, "b": 11.427, "c": 4.286}, "sites": [["Cs", "2a", 0, 0, 0], ["Lu", "4j", 0, 0.3059, 0.5], ["F", "4i", 0, 0.2788, 0], ["F", "4l", 0, 0.5, 0.2749], ["F", "8q", 0.1921, 0.1479, 0.5]], "relaxed_in": "r²SCAN", "starting_structure": "a guess, made by putting other elements into another crystal's structure, and relaxing or resizing it with learned potentials"}, "values": {"magnetic_order": "antiferromagnetic", "kind_of_order_is_decided_in_this_method": true, "net_moment_μB_per_formula_unit": 0.0, "site_moments_μB": {"F2": [0.44, -0.44]}, "list_of_orders": [{"order": "the ground state's order (spins opposed in all of the F2–F2 pairs at 2.39 Å and half at 6.64 Å)", "energy_meV_per_magnetic_atom": -31}, {"order": "spins opposed in all of the F2–F2 pairs at 2.39 Å and all at 6.64 Å", "energy_meV_per_magnetic_atom": -31}, {"order": "spins opposed in all of the F2–F2 pairs at 2.39 Å and none at 6.64 Å", "energy_meV_per_magnetic_atom": -31}, {"order": "parallel spins", "energy_meV_per_magnetic_atom": 0}]}, "ground_state": {"method": "r²SCAN", "program": "dft", "energy_above_hull_meV_per_atom": 10}, "notes_on_the_results": {"notes": ["By their coarse meshes of k-points, the list's energies can be several meV off.", "Spins are parallel out to 1.93 Å, and opposed in all of the F2–F2 pairs at 2.36 Å. The spins form (111) layers 1.6 to 1.9 Å apart, two up and two down.", "This is the lowest state found from 13 collinear starts. The list's distances and energies, per magnetic atom, are from rougher runs with fewer k-points, on the structure relaxed from parallel spins. With the two compared states relaxed and with the full k-points, this state lies 33 meV per magnetic atom below parallel spins. The list leaves out further states, from 0.0 up. The atoms that count as magnetic here are 1/4 of the F."]}}